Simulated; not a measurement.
{"formula": "RbCmS4", "space_group": "P4/nbm", "property": "effective masses", "method": {"name": "r²SCAN+rVV10 without spin–orbit coupling or phonons, as the bare bands' conductivity masses, averaged over each edge's carriers at 300 K", "program": "The DFT code and BoltzTraP2 26.3.1", "known_error": "We have no test on magnets or on f bands, whose masses depend strongly on the functional."}, "notes": ["A carrier's mass is the harmonic mean over directions.", "The distance to the next band is the least at one k-point, among the states within 0.1 eV of the edge.", "The moments are held in their order, which a real crystal may have lost at 300 K. Another order, even of nearly the same energy, can halve or double a heavy mass.", "Values are capped at 50 mₑ. A heavier mass is only rough, and the interpolation's noise can make it far too light.", "In reality an actinide's 5f bands are much changed by spin–orbit coupling and by correlation, which are left out, so the figures for any edge that is made of them are only a rough guide.", "Coordinates of k are in the reciprocal axes of the conventional cell.", "The remaining notes are on the crystal's structure and ground state.", "Nearly all the compounds of Cm from which the hull is built are copies of like elements' compounds, so a missing competing phase is likelier than usual.", "The gap in r²SCAN+rVV10 is typically 20 to 30% too narrow, by our tests.", "r²SCAN+rVV10 can choose the wrong magnetic order, or give one to a crystal that really has none."], "structure": {"origin_choice": 2, "cell": {"a": 5.997, "c": 8.214}, "sites": [["Rb", "2a", 0.25, 0.25, 0], ["Cm", "2b", 0.25, 0.25, 0.5], ["S", "8m", 0.1259, 0.8741, 0.2985]], "relaxed_in": "r²SCAN+rVV10", "starting_structure": "a guess, made by putting other elements into another crystal's structure, with its cell estimated from like compounds, by learned potentials and a fit to DFT's volumes"}, "values": {"electron_mass_mₑ": 0.75, "electron_masses_by_direction_mₑ": {"in the ab plane": 0.52, "along c": 5.4}, "electron_density_of_states_mass_mₑ": 3.0, "effective_density_of_conduction_states_at_300_K_per_cm3": 1.3e+20, "conduction_bottom_at": "near k = (0.29, 0.29, 0)", "distance_to_the_next_conduction_band_of_its_spin_eV": 0.2, "hole_mass_mₑ": 0.66, "hole_masses_by_direction_mₑ": {"in the ab plane": 0.44, "along c": "over 50"}, "hole_density_of_states_mass_mₑ": 1.4, "effective_density_of_valence_states_at_300_K_per_cm3": 4.3e+19, "valence_top_at": "Γ", "distance_to_the_next_valence_band_of_its_spin_eV": 0.61}, "ground_state": {"method": "r²SCAN+rVV10", "program": "dft", "energy_above_hull_meV_per_atom": 2, "magnetic_order": "antiferromagnetic"}, "notes_on_the_results": {"notes": ["Holes, whose edge lies at Γ: 0.44 mₑ in the ab plane and 110 along c, with a harmonic mean of 0.66. Their density-of-states mass, with all bands and valleys, is 1.43 mₑ. At the edge's own wavevector, the next band of its spin lies 0.73 eV lower. Among the states within 0.1 eV of the edge, that vertical distance falls to about 0.61 eV."]}, "run_times": {"this_property": ["r²SCAN+rVV10 single point with band energies, 7 runs (12 atoms, 150 k-points, spin-polarised): from 45 s (bands at 30 k-points) to 3.4 min (bands at 320 k-points) on 16 vCPUs (Intel Xeon), summing to 14 min.", "BoltzTraP2, band interpolation and Boltzmann transport (12 atoms, 10 bands, 711 irreducible k-points): 27 s on 4 vCPUs (AMD EPYC).", "Together these used 3.7 vCPU-hours."]}}